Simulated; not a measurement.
{"formula": "LiTaTe3O12", "space_group": "P1", "property": "effective masses", "method": {"name": "r²SCAN without spin–orbit coupling or phonons, as the bare bands' conductivity masses, averaged over each edge's carriers at 300 K", "program": "The DFT code and BoltzTraP2 26.3.1", "known_error": "We have no test on bands as narrow as its holes', whose masses depend strongly on the functional, and whose real carriers often hop as small polarons, while in our tests the electrons' masses of 12 semiconductors were 8% off HSE06's."}, "notes": ["A carrier's mass is the harmonic mean over directions.", "The distance to the next band is the least at one k-point, among the states within 0.1 eV of the edge.", "The calculated cell is nearly 2 copies of a smaller one. That folds the bands, so the next band can be the same one, brought from another wavevector.", "The remaining notes are on the crystal's structure and ground state.", "The gap in r²SCAN is typically 20 to 30% too narrow, by our tests."], "structure": {"cell": {"a": 5.051, "b": 5.303, "c": 7.332, "alpha": 86.44, "beta": 89.95, "gamma": 89.89}, "sites": [["Li", "1a", -0.0025, -0.0097, -0.0036], ["Ta", "1a", 0.9919, 0.5665, 0.7783], ["Te", "1a", 0.4915, 0.0717, 0.7822], ["Te", "1a", 0.4993, 0.0709, 0.2888], ["Te", "1a", 0.997, 0.5663, 0.2872], ["O", "1a", 0.1139, 0.5709, 0.5292], ["O", "1a", 0.1877, 0.8827, 0.2214], ["O", "1a", 0.1869, 0.2535, 0.8505], ["O", "1a", 0.2972, 0.777, 0.8448], ["O", "1a", 0.3071, 0.3762, 0.2209], ["O", "1a", 0.3675, 0.0703, 0.5332], ["O", "1a", 0.6258, 0.0741, 0.039], ["O", "1a", 0.6761, 0.3773, 0.7334], ["O", "1a", 0.6878, 0.7625, 0.353], ["O", "1a", 0.802, 0.8894, 0.7409], ["O", "1a", 0.8095, 0.2574, 0.3506], ["O", "1a", 0.8898, 0.5846, 0.043]], "relaxed_in": "r²SCAN", "starting_structure": "a guess, made by putting other elements into another crystal's structure, and relaxing or resizing it with learned potentials"}, "values": {"electron_mass_mₑ": 0.79, "electron_masses_by_direction_mₑ": {"at 17° from [011]": 0.63, "at 14° from [01−1]": 0.8, "at 15° from the normal to the bc plane": 1.0}, "electron_density_of_states_mass_mₑ": 0.77, "effective_density_of_conduction_states_at_300_K_per_cm3": 1.7e+19, "distance_to_the_next_conduction_band_eV": 1.45, "hole_mass_mₑ": 5.5, "hole_masses_by_direction_mₑ": {"at 10° from [011]": 4.4, "at 7° from the normal to the bc plane": 5.0, "at 11° from [01−1]": 8.8}, "hole_density_of_states_mass_mₑ": 9.9, "effective_density_of_valence_states_at_300_K_per_cm3": 7.8e+20, "distance_to_the_next_valence_band_eV": 0.01}, "ground_state": {"method": "r²SCAN", "program": "dft", "energy_above_hull_meV_per_atom": 4, "magnetic_order": "none"}, "run_times": {"this_property": ["r²SCAN single point with band energies, 5 runs (17 atoms, 60 k-points): from 12 s (bands at 266 k-points) to 39 s (bands at 288 k-points) on 16 vCPUs, summing to 2.0 min.", "r²SCAN single point with band energies (17 atoms, 60 k-points, bands at 1 k-point): 23 s on 4 vCPUs (Intel Xeon).", "BoltzTraP2, band interpolation and Boltzmann transport (17 atoms, 7 bands, 658 irreducible k-points): 11 s on 4 vCPUs (Intel Xeon).", "Together these used 34 vCPU-minutes."]}}